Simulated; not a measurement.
{"series": "Core-level shifts of the host's atoms around an interstitial guest in bulk hexagonal BN", "what_changes": "the guest and the charge, and with them at times the shape or the kind of site", "about": "These values are gathered from the members' own records, and the series may have further members that aren't given here. A pair of members is compared in the methods that have both. The methods disagree on it if two put it in opposite orders, each by more than any stated margin, and it's otherwise too close to tell if one is within that margin. Signs are counted likewise. A percentage is null where the mean size is within the margin. Agreement between methods doesn't show that they're right.", "quantities": [{"quantity": "the N 1s shift of any N that is bonded to H, or else of the defect's own N, or else of the one whose bonds it changes most, or if our count of bonds finds none, of the one within 5.5 Å that has the largest initial-state shift, against its own site in the perfect crystal (or, if it's on none, the mean of the sites), in eV", "methods_and_checks": ["Each is a ΔSCF shift in VASP, with a whole core hole, on r²SCAN's structure in a cell of 168 sites, and is positive for a higher binding energy. A small v is a vacancy. This method missed its lab check: r²SCAN's shifts of hosts' atoms were a mean 56% off those measured for the same bonds at surfaces, at interfaces and in films, mostly too large at charged defects and too small at neutral ones, and its shifts of guests were 89% off. That of Si–H in silicon had the wrong sign, and no metal's line was checked."], "members": [{"member": "H_i(+1)", "note": "The N is on or near a site of its own, 1.0 Å from the nearest part of the defect, and has 1 H at 1.04 Å and 3 B at 1.53 Å.", "r²SCAN": 3.47, "HSE06": 3.56, "PBEsol": 3.3}, {"member": "H_i(-1)", "note": "The N is on or near a site of its own, 2.2 Å from the nearest part of the defect, and has 3 B at 1.42 to 1.54 Å. It was chosen for its initial-state shift.", "r²SCAN": -1.97, "HSE06": -1.99, "PBEsol": -1.88}], "agreement": {"margin": 0.1, "all methods": {"on_each_member's_sign": {"agree": 2, "disagree": 0}, "on_each_pair's_order": {"agree": 1, "disagree": 0}}, "HSE06 against r²SCAN": {"on_each_member's_sign": {"agree": 2, "disagree": 0}, "on_each_pair's_order": {"agree": 1, "disagree": 0}, "mean_difference": 0.035, "mean_absolute_difference_as_percent_of_the_mean_size": 2.0, "mean_absolute_difference_in_changes_between_members_as_percent_of_their_mean_size": 2.0}, "PBEsol against r²SCAN": {"on_each_member's_sign": {"agree": 2, "disagree": 0}, "on_each_pair's_order": {"agree": 1, "disagree": 0}, "mean_difference": -0.04, "mean_absolute_difference_as_percent_of_the_mean_size": 4.8, "mean_absolute_difference_in_changes_between_members_as_percent_of_their_mean_size": 4.8}}}, {"quantity": "the B 1s shift of the defect's own B, or else of the one whose bonds it changes most, or if our count of bonds finds none, of the one within 5.5 Å that has the largest initial-state shift, against its own site in the perfect crystal (or, if it's on none, the mean of the sites), in eV", "methods_and_checks": ["Each is a ΔSCF shift in VASP, with a whole core hole, on r²SCAN's structure in a cell of 168 sites, and is positive for a higher binding energy. A small v is a vacancy. This method missed its lab check: r²SCAN's shifts of hosts' atoms were a mean 56% off those measured for the same bonds at surfaces, at interfaces and in films, mostly too large at charged defects and too small at neutral ones, and its shifts of guests were 89% off. That of Si–H in silicon had the wrong sign, and no metal's line was checked. In our test on one pair of gas molecules, the frozen core of this PAW file for B made the B 1s shift 7% larger than all-electron ΔSCF's in PySCF."], "members": [{"member": "H_i(+1)", "note": "The B is on or near a site of its own, 2.0 Å from the nearest part of the defect, and has 3 N at 1.42 to 1.53 Å. It was chosen for its initial-state shift.", "r²SCAN": 1.71, "HSE06": 1.75, "PBEsol": 1.63}, {"member": "H_i(-1)", "note": "The B is on or near a site of its own, 1.2 Å from the nearest part of the defect, and has 1 H at 1.21 Å and 3 N at 1.54 Å.", "r²SCAN": -2.69, "HSE06": -2.8, "PBEsol": -2.54}], "agreement": {"margin": 0.1, "all methods": {"on_each_member's_sign": {"agree": 2, "disagree": 0}, "on_each_pair's_order": {"agree": 1, "disagree": 0}}, "HSE06 against r²SCAN": {"on_each_member's_sign": {"agree": 2, "disagree": 0}, "on_each_pair's_order": {"agree": 1, "disagree": 0}, "mean_difference": -0.035, "mean_absolute_difference_as_percent_of_the_mean_size": 3.4, "mean_absolute_difference_in_changes_between_members_as_percent_of_their_mean_size": 3.4}, "PBEsol against r²SCAN": {"on_each_member's_sign": {"agree": 2, "disagree": 0}, "on_each_pair's_order": {"agree": 1, "disagree": 0}, "mean_difference": 0.035, "mean_absolute_difference_as_percent_of_the_mean_size": 5.2, "mean_absolute_difference_in_changes_between_members_as_percent_of_their_mean_size": 5.2}}}]}